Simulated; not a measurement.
{"property": "ideal tensile strength", "host": "ZnO", "host_structure": "wurtzite", "load": "tension along [0 0 0 1]", "hydrostatic_pressure_GPa": -2, "series": ["The ideal strength of wurtzite ZnO in tension along [0 0 0 1], by pressure"], "definition": "The crystal is stretched along [0 0 0 1], which is z, with its atoms and the other five stresses relaxed. The x axis is along [2 -1 -1 0]. The pressure, which is negative in tension, is applied first and kept. Strains are from that state, and stresses are beyond it. The ideal strength is the first peak of the true stress against the engineering strain, along a path that keeps the cell's periodicity and the symmetry that the load leaves. It is an upper bound for a crystal with no defects, and real ones usually fail far below it.", "method": "r²SCAN, PBEsol and RPBE each relaxed the crystal and followed its own path, in VASP 6.6.1 (a patched build), in a cell of 4 atoms with 3,000 k-points and Gaussian smearing of 0.1 eV. All values are from plane waves to 600 eV and the PAW datasets Zn_GW and O_GW_new. Stresses were corrected for the basis's Pulay stress. An optimiser of ours relaxed whatever the load's symmetry leaves free, until what was left should change the stress by about 1% or 0.02 GPa, though a point, even the peak, can be some 6% high where the crystal is about to give way. The highest point was then nudged, within that symmetry, and relaxed again more tightly. A fall of under 2% or 0.03 GPa isn't counted as a peak. The peak is the highest calculated point, so its strain can be off by half a step, and its stress can be about 2% low. HSE06 is a single point at r²SCAN's peak, on 144 k-points. Its stress is the slope of its energy along that path, with r²SCAN's change to the finer mesh added, so it only estimates its own peak. The runs had no spin. r²SCAN's path was tested near its highest stress, and further back if it was unstable there. The test took the phonons by finite displacements (Phonopy), at the 8 wavevectors of a supercell of 32 atoms with 81 k-points, and long waves in every direction from the elastic constants under that stress. It misses instabilities at other wavevectors, and any that has healed by that strain. Wavevectors are in the conventional cell's reciprocal vectors. Gaps are those on the k-mesh. There is no spin–orbit coupling, zero-point motion or temperature.", "known_errors": "Values of this sort haven't been checked against measurements. In a sample of cases, a finer k-mesh with less smearing moved most peaks by under 1%, but several metals' by up to 7%. Where a curve pauses, the mesh can also decide whether that pause counts as the first peak, and so change the value severalfold. Single points in a second code, our DFT code, on the same structures gave most peak stresses within 2%, and all over 1 GPa within 6%. Where PBEsol's peak was estimated in the same way as HSE06's, as a test, it missed that functional's own by 1% at the median, but by over 10% in a few cases.", "peak_stress_GPa": {"r2SCAN": 24.7, "PBEsol": 23.8, "RPBE": 14.6, "HSE06": 23.4}, "agreement": "The methods span 10.1 GPa, or 47% of their mean size.", "strain_at_the_peak_percent": {"r2SCAN": 15.0, "PBEsol": 15.0, "RPBE": 11.2}, "how_the_path_ends": {"r2SCAN, PBEsol and RPBE": "The stress passes through a smooth peak."}, "earlier_instability": "In r²SCAN no tested phonon or long wave is clearly unstable at a strain of 15.0%, where the stress is 100% of its highest.", "unstrained_crystal": {"space_group": "P6_3mc (186)", "conventional_cell_to_which_the_indices_refer": {"r2SCAN": {"a_ang": 3.255, "c_ang": 5.242, "gamma": 120.0}, "PBEsol": {"a_ang": 3.247, "c_ang": 5.243, "gamma": 120.0}, "RPBE": {"a_ang": 3.34, "c_ang": 5.389, "gamma": 120.0}}, "structure_r2SCAN": {"cell_ang": [[3.255, 0.0, 0.0], [-1.627, 2.819, 0.0], [0.0, 0.0, 5.242]], "atoms_ang": ["Zn 0.000 1.879 -0.007", "Zn 1.627 0.940 2.614", "O 0.000 1.879 1.984", "O 1.627 0.940 4.605"]}}, "path_r2SCAN": {"columns": ["strain_percent", "stress_GPa", "enthalpy_meV_per_atom", "volume_change_percent", "strain_along_x_percent", "strain_along_y_percent", "the_Zn–O_bond_that_stretches_most_ang", "gap_eV"], "rows": ["0.0 | 0.0 | 0.0 | 0.0 | 0.0 | 0.0 | 1.991 | 1.21", "1.0 | 1.48 | 0.6 | 0.4 | -0.3 | -0.3 | 1.993 | 1.19", "2.5 | 4.01 | 3.6 | 1.0 | -0.8 | -0.8 | 2.0 | 1.15", "5.0 | 8.34 | 14.9 | 1.9 | -1.5 | -1.5 | 2.013 | 1.07", "7.5 | 13.0 | 34.4 | 2.9 | -2.2 | -2.2 | 2.033 | 0.97", "10.0 | 17.7 | 62.0 | 4.0 | -2.7 | -2.7 | 2.061 | 0.85", "12.5 | 22.0 | 97.5 | 5.6 | -3.1 | -3.1 | 2.105 | 0.71", "15.0 | 24.7 | 139.1 | 7.8 | -3.2 | -3.2 | 2.18 | 0.59", "15.6 | 24.6 | 149.7 | 8.6 | -3.1 | -3.1 | 2.212 | 0.58", "16.2 | 24.6 | 160.8 | 9.3 | -3.0 | -3.0 | 2.24 | 0.57", "17.5 | 11.9 | 179.1 | 16.1 | -0.6 | -0.6 | 2.593 | 0.97"]}, "tests_of_stability_r2SCAN": {"columns": ["strain_percent", "lowest_phonon", "stiffness_of_the_softest_long_wave_GPa"], "rows": ["15.0 | 2.15 THz at q = (0, 0, 0.5) | 21.3"]}, "path_PBEsol_strain_percent_and_stress_GPa": "0.0 0.03; 1.0 1.53; 2.5 3.93; 5.0 8.21; 7.5 12.8; 10.0 17.3; 12.5 21.5; 15.0 23.8; 15.6 23.8; 15.9 23.8; 16.2 22.9; 17.5 3.32", "path_RPBE_strain_percent_and_stress_GPa": "0.0 0.01; 1.0 1.43; 2.5 3.62; 5.0 7.42; 7.5 11.0; 10.0 13.9; 11.2 14.6; 11.9 14.5; 12.5 14.0", "at_the_highest_stress_r2SCAN": {"space_group": "P6_3mc (186)", "stresses_xx_yy_zz_yz_xz_xy_GPa_tension_positive": [-0.01, -0.01, 24.7, 0.0, 0.0, 0.0], "bonds_in_the_cell_with_their_lengths_unstrained_and_here_ang": ["2 Zn–O: 1.99 to 2.18", "6 Zn–O: 1.98 to 2.00"], "structure": {"cell_ang": [[3.151, 0.0, 0.0], [-1.575, 2.729, 0.0], [0.0, 0.0, 6.028]], "atoms_ang": ["Zn 0.000 1.819 0.046", "Zn 1.575 0.910 3.060", "O 0.000 1.819 2.227", "O 1.575 0.910 5.241"]}}, "gaps_there_on_HSE06's_mesh_eV": {"HSE06": 1.74, "r2SCAN": 0.59}, "run_times": ["r²SCAN relaxation of the crystal, in VASP, 2 runs (4 atoms): 152 to 609 s each on 16 vCPUs (AMD EPYC, Intel Xeon).", "r²SCAN relaxations along the path, in VASP, 2 runs (4 atoms): 236 to 1,462 s each on 16 vCPUs (AMD EPYC).", "HSE06 single point at the peak, in VASP (4 atoms): 289 s on 32 vCPUs (AMD EPYC).", "r²SCAN single point at the peak, in VASP (4 atoms): 18 s on 16 vCPUs (AMD EPYC).", "r²SCAN phonons and stiffness of the unstrained crystal, in VASP (32 atoms): 4,024 s on 32 vCPUs (AMD EPYC).", "r²SCAN phonons and stiffness of the strained crystal, in VASP (32 atoms): 4,190 s on 32 vCPUs (AMD EPYC).", "PBEsol relaxation of the crystal, in VASP (4 atoms): 59 s on 16 vCPUs (AMD EPYC).", "PBEsol relaxations along the path, in VASP (4 atoms): 637 s on 16 vCPUs (AMD EPYC).", "RPBE relaxation of the crystal, in VASP (4 atoms): 66 s on 16 vCPUs (AMD EPYC).", "RPBE relaxations along the path, in VASP (4 atoms): 440 s on 16 vCPUs (AMD EPYC)."]}